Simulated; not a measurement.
{"reaction": "TaBr2F3 + HF → TaBrF4 + HBr", "what": "Protolysis in the gas: the F of HF takes the place of Br on Ta, and that leaves with its H.", "about": "One reaction of two uncharged molecules in the gas. The first is a precursor for atomic layer or chemical vapour deposition, a fragment of one or the product of its earlier exchanges, and the other a co-reactant, etchant, by-product or radical that it may meet. Such reactions run where doses overlap, and are only analogues of those on a surface. The reaction was listed by rule, so the same pair may react faster in another way, and its molecules may never have been made. Each is taken as a monomer, though some, such as BH3 and many of Al's, dimerise. Formulas show which atoms are joined, and no multiple bonds.", "method": {"program": "PySCF 2.15.1, in Gaussian basis sets with density fitting. Elements beyond Kr have scalar-relativistic core potentials, and lighter ones no relativity.", "search": "The learned potential OrbMol-v2 searched each molecule's shapes, conformers and spins. It sought the path from random guesses with the bonds half made, and by drawing the free molecules together, and followed each saddle down on both sides. Isomers of one complex are taken to interconvert freely.", "structures": "The lowest few forms of each molecule and the lowest path's saddles were relaxed in ωB97X-D3(BJ), in def2-TZVP with def2-SVP on C and H. So were that path's intermediates, and the reactants' complex and the deepest one where the potential binds them by over 34 kJ/mol, in one whole spin. That functional also gave the harmonic vibrations (by finite differences), the dipoles, the Mayer bond orders and the Hirshfeld charges, whose free atoms are spherical, spin-restricted Hartree–Fock ones.", "energies": "Single points on those structures in def2-TZVPD, with no counterpoise correction. ωB97M-V is the main method, and each molecule has the spin that is lowest in it. Open shells are unrestricted, and so is a singlet saddle, pair's complex or molecule with a partly filled d shell, where ωB97X-D3(BJ) finds that lower. Those states were tested for stability only in that functional, from which the others start. The d⁰ molecules of Cr, Ru and Os were tested too, unless a doubt says otherwise, but are taken as open shells only where all four functionals prefer that by 8 kJ/mol or more, since exact exchange favours it. Other singlet molecules are restricted and untested. r²SCAN has no exact exchange, and usually puts barriers too low. Spin–orbit coupling is left out, but for the levels of free O, OH and halogen atoms, which are from separate first-order PBE0 runs in our DFT code.", "CCSD(T)": "On restricted Hartree–Fock orbitals with a frozen core, in def2-TZVPP, plus MP2's change on going to def2-QZVPP. It isn't extrapolated to a complete basis. Transition metals' outer s and p shells, and the d shells of Ga to Br and In to I, are correlated in these valence bases with no counterpoise correction, which overbinds their saddles and complexes (by up to 26 kJ/mol, or 39%, in a few tests in MP2).", "thermal_terms": "Ideal gases at 1 bar, of rigid rotors with unscaled harmonic vibrations, each in one conformer. The entropy of modes under about 100 cm⁻¹ is damped by Grimme's formula. All the methods share these terms.", "rates": "Transition-state theory from the free reactants over each saddle, with Eckart's tunnelling. That is in series with their meeting, as hard spheres 5 Å across, and with the products' parting, by detailed balance with such a meeting (or for a single product, with its falling apart at kT/h). They're forward rates, in the limit of high pressure, with any complex in a steady state. An error of 10 kJ/mol changes one eightfold at 300 °C. The shared entropies' error can be tenfold too, and isn't in the spread."}, "known_errors": ["Against measurements on small molecules, ωB97M-V missed three of our five marks. Its reaction enthalpies are off by 7 kJ/mol on average (8%) in 27 cases with no transition metal, which passed, and by 20 (24%) in 14 with one, which missed. Its 16 rates of abstraction are off threefold on average, which passed. Its 12 other rates are off twentyfold, and their changes between like cases by 106%, which missed. The worst are its only two of transition metals: Ti(NMe2)4 with NH3 is ten million times too slow, for no known reason, and Fe(CO)4 with H2, which changes spin, 20,000 times too fast. Its 20 activation energies are off by 7 kJ/mol (42%), which missed. In that order CCSD(T), which lacks that Ti case, is off by 6%, 16%, elevenfold, eightfold and 21%. Four more cases have no calculated rate. Nearly all the rates are of silanes and germanes, and none is of Mo, W, Ru, Rh or Ir, nor of an exchange between centres, a silylation, an addition to an oxo or a transfer of O.", "In 47 random cases with a rate, most of them small, a separate search from other random starts gave one over ten times higher in 1 (2%), by 300,000 times, and over ten times lower in 2.", "DFT refines only the potential's lowest saddle for a stage, unless that fails. "], "molecules": {"TaBr2F3": {"spin": "singlet", "reacting_bonds": ["Ta–Br 2.42 Å, order 1.19"], "charges_e": ["Ta +0.77"], "dipole_D": 0.72, "symmetry_number": 2}, "HF": {"spin": "singlet", "reacting_bonds": ["H–F 0.93 Å, order 0.97"], "dipole_D": 1.9, "symmetry_number": 1}, "TaBrF4": {"spin": "singlet", "reacting_bonds": ["Ta–F 1.85 Å, order 1.08"], "charges_e": ["Ta +0.90"], "dipole_D": 0.88, "symmetry_number": 2}, "HBr": {"spin": "singlet", "reacting_bonds": ["H–Br 1.42 Å, order 0.99"], "dipole_D": 0.95, "symmetry_number": 1}}, "reaction_enthalpy_at_298_K_kJ_mol": {"ωB97M-V": -37.7, "PW6B95-D3(BJ)": -29.8, "PBE0-D3(BJ)": -27.8, "r²SCAN-D4": -37.6, "CCSD(T)": -31.2, "range": "9.9 kJ/mol, 30% of their mean size", "signs": "agree"}, "of_which_zero_point_kJ_mol": -4.7, "reaction_entropy_at_298_K_J_mol_K": 5.4, "ωB97M-V_reaction_free_energy_at_1_bar_kJ_mol": {"100 °C": -39.9, "200 °C": -40.6, "300 °C": -41.3, "400 °C": -42.0}, "paths": [{"whole_spin": "singlet", "tries": 192, "path": "The lowest found. A lower one may exist.", "stages": [{"saddle_between": "the reactants' complex and the products' complex, by descents in DFT", "imaginary_mode_cm-1": "675i", "enthalpy_over_the_free_reactants_at_298_K_kJ_mol": {"ωB97M-V": -15.9, "PW6B95-D3(BJ)": -8.4, "PBE0-D3(BJ)": -12.9, "r²SCAN-D4": -28.1, "CCSD(T)": -12.0, "range": "19.7 kJ/mol, 127% of their mean size", "signs": "agree"}, "of_which_zero_point_kJ_mol": -4.5, "entropy_at_298_K_J_mol_K": -147.9, "parting": ["Ta–Br 2.74 Å, order 0.51", "H–F 1.23 Å, order 0.36"], "forming": ["Ta–F 2.07 Å, order 0.58", "H–Br 1.64 Å, order 0.57"], "charge_on_the_first_reactants_atoms_e": 0.03, "structure_Å": "Ta 0.00 0.00 0.00; Br 1.57 1.04 -1.51; Br -1.21 -1.40 2.02; F 0.02 1.38 1.26; F -1.63 0.50 -0.68; F -0.01 -1.65 -0.87; F 1.37 -0.90 1.26; H 0.43 -1.34 1.91"}], "lowest_complexes_found": [{"what": "the reactants' complex", "enthalpy_over_the_free_reactants_at_298_K_kJ_mol": {"ωB97M-V": -36.5, "PW6B95-D3(BJ)": -31.2, "PBE0-D3(BJ)": -29.8, "r²SCAN-D4": -38.0, "range": "8.2 kJ/mol, 24% of their mean size", "signs": "agree"}, "entropy_at_298_K_J_mol_K": -128.7, "parting": ["Ta–Br 2.52 Å, order 0.96", "H–F 0.95 Å, order 0.89"], "forming": ["Ta–F 2.39 Å, order 0.23", "H–Br 2.45 Å, order 0.06"], "charge_on_the_first_reactants_atoms_e": -0.15}]}], "rates": {"°C": [100, 200, 300, 400], "log10_rate_constant_cm3_per_molecule_and_s": {"ωB97M-V": [-11.9, -12.2, -12.3, -12.4], "PW6B95-D3(BJ)": [-13.0, -13.0, -13.0, -13.0], "PBE0-D3(BJ)": [-12.3, -12.5, -12.6, -12.7], "r²SCAN-D4": [-10.3, -10.9, -11.2, -11.5], "CCSD(T)": [-12.5, -12.6, -12.7, -12.7], "range": [2.7, 2.1, 1.8, 1.5]}, "ωB97M-V_log10_chance_per_collision": [-2.6, -2.9, -3.1, -3.3], "ωB97M-V_limited_at_300_°C_by": "a saddle", "ωB97M-V_tunnelling_factor_at_the_highest_saddle": [1.0, 1.0, 1.0, 1.0]}, "doubts": ["Some of these results are doubtful; see the notes after them."], "notes_on_the_results": {"doubts": ["Its highest saddle lies below the free reactants in electronic energy, where transition-state theory overstates the rate. No barrier was sought on the way into the complex before it."]}, "run_times": ["search over shapes, conformers and spins, with the learned potential OrbMol-v2, 4 runs (2 to 6 atoms): 12 to 21 s each on 4 vCPUs (AMD EPYC, Intel Xeon).", "ωB97X-D3(BJ) relaxations and vibrations, and single points in four functionals, in PySCF, 2 runs (6 atoms): 641 to 1,041 s each on 8 vCPUs (Intel Xeon).", "ωB97X-D3(BJ) relaxations and vibrations, and single points in four functionals, in PySCF, 2 runs (2 atoms): 10 s each on 4 vCPUs (AMD EPYC).", "search for a reaction's path, with the learned potential OrbMol-v2, 2 runs (8 atoms): 146 to 184 s each on 16 vCPUs (AMD EPYC, Intel Xeon).", "ωB97X-D3(BJ) saddle search and vibrations, and single points in four functionals, in PySCF (8 atoms): 3,297 s on 8 vCPUs (AMD EPYC).", "ωB97X-D3(BJ) relaxation of a complex, its vibrations, and single points in four functionals, in PySCF (8 atoms): 1,798 s on 8 vCPUs (AMD EPYC).", "CCSD(T) in a triple-zeta basis, and MP2 in that and a quadruple-zeta one, in PySCF, 3 runs (6 to 8 atoms): 525 to 2,263 s each on 16 vCPUs (AMD EPYC, Intel Xeon).", "CCSD(T) in a triple-zeta basis, and MP2 in that and a quadruple-zeta one, in PySCF, 2 runs (2 atoms): 4 to 6 s each on 4 vCPUs (AMD EPYC)."]}